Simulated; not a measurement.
{"formula": "Rb3HfS3", "space_group": "C2/m", "property": "effective masses", "method": {"name": "r²SCAN+rVV10 without spin–orbit coupling or phonons, as the bare bands' conductivity masses, averaged over each edge's carriers at 300 K", "program": "The DFT code and BoltzTraP2 26.3.1", "known_error": "In our tests against HSE06 with spin–orbit coupling, r²SCAN's mean masses were 8% off for the electrons of 12 semiconductors and 13% off for the holes of nine, which were mostly too light."}, "notes": ["A carrier's mass is the harmonic mean over directions.", "The distance to the next band is the least at one k-point, among the states within 0.1 eV of the edge.", "Values are capped at 50 mₑ. A heavier mass is only rough, and the interpolation's noise can make it far too light.", "Coordinates of k are in the reciprocal axes of the conventional cell."], "caution": "The crystal's structure or ground state is in some doubt; see the notes after the results.", "values": {"electron_mass_mₑ": 1.1, "electron_masses_by_direction_mₑ": {"at 18° from [10−1]": 0.91, "along b": 0.95, "at 10° from [101]": 1.8}, "electron_density_of_states_mass_mₑ": 1.2, "effective_density_of_conduction_states_at_300_K_per_cm3": 3.3e+19, "conduction_bottom_at": "Γ", "distance_to_the_next_conduction_band_eV": 0.22, "hole_mass_mₑ": 1.1, "hole_masses_by_direction_mₑ": {"at 4° from the normal to the bc plane": 0.46, "at 4° from c": 1.6, "along b": "over 50"}, "hole_density_of_states_mass_mₑ": 2.9, "effective_density_of_valence_states_at_300_K_per_cm3": 1.2e+20, "valence_top_at": "zone-boundary point k = (0.5, 0.5, 0)", "distance_to_the_next_valence_band_eV": "over 3"}, "structure": {"cell": {"a": 8.959, "b": 13.272, "c": 7.886, "beta": 102.1}, "sites": [["Rb", "4g", 0, 0.1722, 0], ["Rb", "4h", 0, 0.2656, 0.5], ["Rb", "4i", 0.3857, 0, 0.1535], ["Hf", "4i", 0.1703, 0, 0.6402], ["S", "4i", 0.0939, 0, 0.3177], ["S", "8j", 0.2063, 0.3531, 0.2227]], "relaxed_in": "r²SCAN+rVV10", "starting_structure": "a guess, made by putting other elements into a known structure and scaling its cell"}, "ground_state": {"method": "r²SCAN+rVV10", "program": "dft", "energy_above_hull_meV_per_atom": 56, "magnetic_order": "none"}, "notes_on_the_results": {"notes": ["Holes, whose edge lies at the zone-boundary point k = (0.5, 0.5, 0): 0.46 mₑ at 4° from the normal to the bc plane, 1.64 at 4° from c and 63 along b, with a harmonic mean of 1.07. Their density-of-states mass, with all bands and valleys, is 2.91 mₑ. At the edge's own wavevector, the next band lies 3.32 eV lower. Among the states within 0.1 eV of the edge, that vertical distance falls to about 3.19 eV.", "The remaining notes are on the crystal's structure and ground state.", "At its size, the gap in r²SCAN+rVV10 is typically 20 to 40% too narrow, by our tests, and can be under half the real one."]}, "run_times": {"this_property": ["r²SCAN+rVV10 single point with band energies, 7 runs (14 atoms, 60 k-points): from 13 s (bands at 1 k-point) to 57 s (bands at 285 k-points) on 16 vCPUs, summing to 3.5 min.", "BoltzTraP2, band interpolation and Boltzmann transport (14 atoms, 4 bands, 693 irreducible k-points): 18 s on 4 vCPUs (AMD EPYC).", "Together these used 57 vCPU-minutes."]}}